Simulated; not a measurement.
{"formula": "HfNiGa", "space_group": "P-62c", "property": "plasma frequency and Fermi velocity", "method": {"name": "r²SCAN", "program": "The DFT code and BoltzTraP2 26.3.1", "known_error": "In our tests on 28 metals, its plasma frequencies missed the measured ones by 13% in the median and were mostly too high, most of all in the magnets Fe and FeSn, at 1.7 and 2.6 times the measured."}, "notes": ["BoltzTraP2 interpolated the bands from 192 irreducible k-points. The sums over the Fermi surface are at 300 K, without spin–orbit coupling. The plasma frequency is Drude's, unscreened. All electrons are taken to have one mean free path λ, which isn't calculated. Correlations that make electrons heavier are left out."], "caution": "Some of these results are doubtful; see the notes after them.", "values": {"plasma_frequency_eV": 2.24, "rms_fermi_velocity_1e5_m_per_s": 3.03, "resistivity_times_mean_free_path_1e-16_ohm_m2": 33.2, "lowest_plasma_frequency_eV": 0.87, "highest_plasma_frequency_eV": 3.67, "resistivity_times_mean_free_path_along_best_axis_1e-16_ohm_m2": 13.1, "resistivity_times_mean_free_path_along_worst_axis_1e-16_ohm_m2": 143}, "structure": {"cell": {"a": 6.826, "c": 6.762}, "sites": [["Hf", "6h", 0.0099, 0.4073, 0.25], ["Ni", "2b", 0, 0, 0.25], ["Ni", "4f", "1/3", "2/3", 0.5201], ["Ga", "6g", 0.7392, 0, 0]], "relaxed_in": "r²SCAN", "starting_structure": "a guess, made by putting other elements into another crystal's structure, and relaxing or resizing it with learned potentials"}, "ground_state": {"method": "r²SCAN", "program": "dft", "energy_above_hull_meV_per_atom": 0, "magnetic_order": "none"}, "notes_on_the_results": {"notes": ["The plasma frequency is 0.87 eV in the ab plane and 3.67 along c, with a root mean square of 2.24. On their own k-mesh, these sums have 0.32 states per eV and atom at the Fermi level.", "The resistivity times λ is 143 × 10⁻¹⁶ Ω m² in the ab plane and 13.1 along c, with a harmonic mean of 33.2.", "Its free electrons move almost only along one direction. Such a metal often opens a gap by a Peierls distortion, which needs a larger cell or less symmetry than the relaxation allows."]}, "run_times": {"this_property": ["r²SCAN single point with band energies, 5 runs (18 atoms, 6×6×6 k-mesh): from 52 s (bands at 84 k-points) to 3.0 min (bands at 320 k-points) on 16 vCPUs (Intel Xeon), summing to 8.4 min.", "BoltzTraP2, band interpolation and Boltzmann transport, 3 runs (18 atoms, 8 bands): from 3 s (32 irreducible k-points) to 4 s (192 irreducible k-points) on 4 vCPUs (AMD EPYC), summing to 10 s.", "Together these used 2.3 vCPU-hours."]}}